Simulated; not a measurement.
{"material": "R-3m Ba₃Nb₂O₈(01-15) on R-3m CuRhO₂(10-11)", "family": "junctions of semiconductors and insulators", "design": {"substrate": "CuRhO2", "film": "Ba3Nb2O8", "fit": 1}, "method": "One abrupt interface between two stoichiometric slabs in vacuum, at 0 K, with the film strained to the substrate. Indices are on the axes of each space group's standard setting. Each crystal was relaxed beforehand in r²SCAN+rVV10 in VASP. The learned potential PET-MAD ranked its faces and endings, and with D3 chose the arrangement, and but for magnetic metals and some other magnets set the film's thinning and inner displacements and each slab's far face, which DFT holds as they are. r²SCAN+rVV10 in our DFT code (PAW, 480 eV, dipole correction) relaxed up to 6 Å on each side of the interface, and the same atoms of each slab alone, for up to three pairs of endings. The values are those of the pair with the highest work of separation less the cost of its two cuts, which is the potential's less what the bare slabs gain in DFT. Band edges are those of the unstrained bulk crystals in HSE06, plus any spin–orbit shift from r²SCAN in VASP, lined up by the atoms' potentials in each slab's middle, and followed to the interface along any field there.", "check_against_measurements": {"summary": "The valence offsets were compared with published measurements on 103 pairs, whatever face was measured, and the conduction offsets on 40, many of them derived from measured gaps. They were 0.91 and 0.93 eV off (root mean square). Half of the valence offsets were within 0.38 eV, but 19 missed by over 1 eV, and the worst by 3.9 eV. Sorted afterwards, those with a face that is said to be made neutral by a partly filled plane, or with a warning of a field, did no better than predicting no change, and those with a gap of over 6 eV were about 1.2 eV off. The work and the dipole are unchecked. About a fifth of the library was added after this comparison: most of its magnets, ordered alloys and semimetals, every crystal of over 24 atoms, and those with Pr, Nd or a noble gas.", "properties": {"valence offset": {"bar": "missed, with a mean error in a change of 0.92 eV, against a bar of 0.35 and 1.76 for predicting no change", "least_change_taken_as_resolved": "0.95 eV"}, "conduction offset": {"bar": "missed, with a mean error in a change of 0.70 eV, against a bar of 0.35 and 1.42 for predicting no change", "least_change_taken_as_resolved": "0.95 eV"}}}, "known_limit": "Our DFT code often warns that a k-mesh, which is shifted off Γ, lacks the crystal's symmetry. For 107 bulk crystals with that warning, the HSE06 gaps were within 0.1 eV of VASP's. Its effect on the slabs is untested.", "warnings": ["Nothing tests how far the two crystals would react in time, or whether this interface could be grown. Other faces, endings or oxygen contents can give very different values."], "caution": "Some of these results are doubtful; see the notes after them.", "substrate": {"formula": "CuRhO2", "space_group": "R-3m", "lattice_lengths_A": [3.072, 3.072, 17.074], "face": "(10-11)", "cells_in_the_ending": 2, "outer_planes_before_relaxing": "CuO₂, Rh₂ at 1.3 Å, Cu₂O₂ at 2.5 Å, O₂ at 2.9 Å", "on_the_relaxed_bare_face": "each element's outermost atom lies at a depth of 0.0 Å for O, 0.6 Å for Cu and 1.0 Å for Rh", "hse06_gap_eV": 2.29, "r2scan_rvv10_gap_without_spin_orbit_coupling_eV": 1.0, "spin_orbit_coupling_included": true, "bare_ionisation_energy_eV": 6.57, "bare_electron_affinity_eV": 4.28}, "film": {"formula": "Ba3Nb2O8", "space_group": "R-3m", "lattice_lengths_A": [6.006, 6.006, 21.349], "face": "(01-15)", "cells_in_the_ending": 1, "outer_planes_before_relaxing": "O₃, O at 0.8 Å, Ba₃Nb₂ at 1.3 Å, O at 1.9 Å", "on_the_relaxed_bare_face": "each element's outermost atom lies at a depth of 0.0 Å for O, 1.1 Å for Ba and 1.2 Å for Nb", "note": "The lattice lengths are the unstrained crystal's, and the bare levels the strained film's.", "hse06_gap_eV": 6.19, "r2scan_rvv10_gap_without_spin_orbit_coupling_eV": 5.24, "spin_orbit_coupling_included": true, "bare_ionisation_energy_eV": 7.34, "bare_electron_affinity_eV": 1.15}, "fit": "1 cell of Ba₃Nb₂O₈(01-15) on 4 of CuRhO₂(10-11), with [2-1-10] along [1-210], in 70.8 Å² and 222 atoms; the film is strained by +2.7% and +2.3% in the plane and −2.1% along its normal", "values": {"valence_offset_eV": -1.6, "conduction_offset_eV": 2.3, "work_of_separation_J_per_m2": 1.5, "shortest_distance_across_A": 1.82, "interface_dipole_eV": -0.83, "alignment": "straddling (type I), with the lower conduction edge in CuRhO₂ and the higher valence edge in CuRhO₂"}, "standard_errors": {}, "definitions": {"valence_offset_eV": "The film's valence edge less the substrate's.", "conduction_offset_eV": "The film's conduction edge less the substrate's.", "work_of_separation_J_per_m2": "The energy to part the interface into two relaxed slabs, with the film still strained.", "shortest_distance_across_A": "The shortest distance between an atom of the substrate and one of the film.", "interface_dipole_eV": "How far joining raises the film's levels against the substrate's, from where a common vacuum level puts them."}, "search": ["the learned potential PET-MAD, with D3's dispersion, relaxed 32 placings, and has a work of separation of 1.50 J/m² for this one", "CuRhO₂(10-11) is made neutral by a partly filled outer plane, and ends, before relaxing and in 2 cells of its face, in CuO₂, Rh₂ at 1.3 Å, Cu₂O₂ at 2.5 Å, O₂ at 2.9 Å", "Ba₃Nb₂O₈ ends, before relaxing and in one cell of its face, in O₃, O at 0.8 Å, Ba₃Nb₂ at 1.3 Å, O at 1.9 Å"], "other_endings": [], "bonding": "shortest distance across 1.82 Å (O–Cu, the film's atom first); contacts within 1.17 times their covalent radii and 0.7 Å of both atoms' shortest: O–Cu 1.4 per nm² at 1.82 Å, O–Rh 4.2 per nm² at 2.07–2.10 Å, Nb–O 2.8 per nm² at 2.19–2.52 Å, Ba–O 2.8 per nm² at 2.55–2.73 Å, Ba–Cu 1.4 per nm² at 3.04 Å, Ba–Rh 1.4 per nm² at 3.41 Å", "structure": {"cell_A": [[-6.144, 0.0, 0.0], [-3.072, -11.52, 0.0], [0.0, 0.0, 56.0]], "symbols": "Cu O O Rh Rh O O Cu Cu O O Rh Rh O O Cu Cu O O Rh Rh O O Cu Cu O O Rh Rh O O Cu Cu O O Rh Rh O O Cu Cu O O Rh Rh O O Cu Cu O O Rh Rh O O Cu Cu O O Rh Rh O O Cu Cu O O Rh Rh O O Cu Cu O O Rh Rh O O Cu Cu O O Rh Rh O O Cu Cu O O Rh Rh O O Cu Cu O O Rh Rh O O Cu Cu O O Rh Rh O O Cu Cu O O Rh Rh O O Cu Cu O O Rh Rh O O Cu Cu O O Rh Rh O O Cu Cu O O Rh Rh O O Cu O O O O Nb Ba Ba Ba Nb O O O O O O O O Nb Ba Ba Ba Nb O O O O O O O O Nb Ba Ba Ba Nb O O O O O O O O Nb Ba Ba Ba Nb O O O O O O O O Nb Ba Ba Ba Nb O O O O O O O O Nb Ba Ba Ba Nb O O O O", "substrate_atoms": 144, "positions_from_the_learned_potential_A": [[-4.62, -3.7, 7.33], [-4.62, -5.5, 7.05], [-3.08, -1.03, 6.69], [-6.15, -6.32, 8.01], [-4.61, -1.35, 7.75], [-4.62, -7.24, 9.07], [-3.08, -1.47, 9.13], [-6.15, -3.28, 9.39], [-4.61, -8.99, 9.58], [-6.15, -5.13, 9.62], [-4.61, -10.77, 9.73], [-4.61, -5.97, 10.65], [-6.15, -0.16, 10.63], [-3.07, -6.82, 11.68], [-4.61, -1.07, 11.68], [-4.61, -2.87, 11.96], [-6.15, -8.64, 11.92], [-4.61, -4.67, 12.24], [-6.14, -10.43, 12.24], [-6.14, -5.54, 13.28], [-4.61, -11.3, 13.28], [-4.61, -6.41, 14.31], [-3.07, -0.65, 14.31], [-6.14, -2.46, 14.59], [-4.61, -8.22, 14.59], [-6.14, -4.26, 14.87], [-4.61, -10.02, 14.87], [-4.61, -5.13, 15.9], [-6.14, -10.89, 15.9], [-3.07, -6.0, 16.94], [-4.61, -0.24, 16.94], [-4.61, -2.05, 17.22], [-6.14, -7.81, 17.22], [-4.61, -3.85, 17.5], [-6.14, -9.61, 17.5], [-6.14, -4.72, 18.53], [-4.61, -10.48, 18.53], [-4.61, -5.59, 19.57], [-3.07, -11.35, 19.57], [-6.14, -1.64, 19.85], [-4.61, -7.4, 19.85], [-6.14, -3.44, 20.13], [-4.61, -9.2, 20.13], [-4.61, -4.31, 21.16], [-6.14, -10.07, 21.16], [-3.07, -5.18, 22.19], [-4.61, -10.94, 22.19], [-4.61, -1.23, 22.48], [-6.14, -6.99, 22.48], [-4.61, -3.04, 22.76], [-6.14, -8.8, 22.76], [-6.14, -3.9, 23.79], [-4.61, -9.66, 23.79], [-4.61, -4.77, 24.82], [-3.07, -10.54, 24.8], [-6.13, -0.82, 25.11], [-4.61, -6.58, 25.13], [-6.14, -2.62, 25.38], [-4.61, -8.39, 25.4], [-4.6, -3.48, 26.41], [-6.15, -9.3, 26.42], [-3.07, -4.37, 27.38], [-4.61, -10.15, 27.48], [-4.59, -0.5, 27.54], [-6.05, -6.21, 27.54], [-4.58, -2.24, 28.06], [-6.12, -8.0, 27.95], [-6.11, -3.22, 29.04], [-4.61, -8.84, 29.1], [-4.6, -4.29, 29.73], [-3.0, -9.52, 30.12], [-4.64, -6.1, 29.74], [-1.54, -3.7, 7.33], [-1.55, -5.5, 7.05], [-6.15, -1.03, 6.69], [-3.08, -6.32, 8.01], [-1.54, -1.35, 7.75], [-7.69, -7.24, 9.07], [-6.15, -1.47, 9.13], [-3.08, -3.28, 9.39], [-7.69, -8.99, 9.58], [-3.08, -5.13, 9.62], [-7.68, -10.77, 9.73], [-7.68, -5.97, 10.65], [-3.08, -0.16, 10.63], [-6.15, -6.82, 11.68], [-1.54, -1.07, 11.68], [-1.54, -2.87, 11.96], [-3.07, -8.64, 11.92], [-1.54, -4.67, 12.24], [-3.07, -10.43, 12.24], [-3.07, -5.54, 13.28], [-7.68, -11.3, 13.28], [-7.68, -6.41, 14.31], [-6.14, -0.65, 14.31], [-3.07, -2.46, 14.59], [-7.68, -8.22, 14.59], [-3.07, -4.26, 14.87], [-7.68, -10.02, 14.87], [-1.54, -5.13, 15.9], [-3.07, -10.89, 15.9], [-6.14, -6.0, 16.94], [-1.54, -0.24, 16.94], [-1.54, -2.05, 17.22], [-3.07, -7.81, 17.22], [-1.54, -3.85, 17.5], [-3.07, -9.61, 17.5], [-3.07, -4.72, 18.53], [-7.68, -10.48, 18.53], [-1.54, -5.59, 19.57], [-6.14, -11.35, 19.57], [-3.07, -1.64, 19.85], [-7.68, -7.4, 19.85], [-3.07, -3.44, 20.13], [-7.68, -9.2, 20.13], [-1.54, -4.31, 21.16], [-3.07, -10.07, 21.16], [-6.14, -5.18, 22.19], [-7.68, -10.94, 22.19], [-1.54, -1.23, 22.48], [-3.07, -6.99, 22.48], [-1.54, -3.04, 22.76], [-3.07, -8.8, 22.76], [-3.07, -3.9, 23.79], [-7.68, -9.66, 23.79], [-1.54, -4.78, 24.82], [-6.14, -10.54, 24.8], [-3.08, -0.82, 25.11], [-7.68, -6.59, 25.11], [-3.06, -2.62, 25.38], [-7.68, -8.4, 25.39], [-1.53, -3.48, 26.41], [-3.07, -9.3, 26.42], [-6.13, -4.38, 27.37], [-7.68, -10.24, 27.33], [-1.53, -0.45, 27.7], [-3.17, -6.21, 27.55], [-1.51, -2.24, 28.07], [-3.09, -8.0, 27.95], [-3.03, -3.23, 29.06], [-7.67, -8.55, 29.15], [-1.51, -4.3, 29.79], [-6.2, -9.5, 30.13], [-7.68, -6.1, 29.4], [-8.0, -10.49, 49.31], [-2.7, -6.95, 49.0], [-5.66, -7.23, 48.86], [-4.68, -1.96, 48.62], [-7.26, -6.73, 48.1], [-4.24, -4.89, 48.27], [-3.99, -9.2, 48.25], [-1.15, -2.27, 47.91], [-4.37, -0.18, 48.08], [-7.09, -4.87, 47.85], [-5.64, -11.46, 47.55], [-8.65, -11.27, 46.72], [-7.49, -7.52, 46.44], [-4.37, -5.96, 46.05], [-6.01, -2.74, 45.76], [-2.93, -3.11, 46.14], [-4.32, -9.02, 45.51], [-4.32, -2.62, 44.99], [-1.3, -0.31, 44.84], [-7.37, -5.02, 44.88], [-7.42, -9.57, 44.88], [-4.3, -7.29, 44.79], [-4.01, -0.89, 44.39], [-2.78, -7.02, 43.74], [-5.81, -7.02, 43.75], [-4.3, -3.72, 43.52], [-1.22, -2.08, 42.98], [-5.81, -10.28, 42.75], [-2.78, -10.31, 42.76], [-7.36, -4.97, 42.13], [-4.29, -9.97, 41.73], [-7.36, -7.71, 41.63], [-4.29, -0.83, 41.63], [-4.29, -5.48, 41.63], [-1.22, -3.22, 41.54], [-4.28, -8.21, 41.14], [-5.85, -2.89, 40.51], [-2.74, -2.89, 40.51], [-4.3, -11.11, 40.28], [-7.37, -9.47, 39.75], [-2.74, -6.15, 39.52], [-5.86, -6.18, 39.53], [-4.29, -0.84, 38.89], [-7.37, -5.84, 38.5], [-4.29, -3.58, 38.4], [-4.29, -8.22, 38.4], [-1.22, -1.35, 38.4], [-7.37, -10.61, 38.31], [-1.21, -4.08, 37.91], [-5.85, -10.28, 37.28], [-8.88, -10.28, 37.28], [-7.37, -6.98, 37.05], [-4.29, -5.34, 36.52], [-5.81, -2.02, 36.28], [-2.78, -2.05, 36.3], [-4.25, -8.24, 35.71], [-4.3, -1.67, 35.28], [-4.38, -10.98, 34.96], [-1.07, -3.98, 35.1], [-7.46, -8.81, 35.23], [-4.23, -6.49, 35.09], [-7.33, -11.47, 34.56], [-2.69, -6.2, 34.09], [-5.65, -6.08, 33.96], [-4.45, -2.92, 33.96], [-1.24, -1.64, 33.56], [-5.74, -9.11, 33.06], [-2.88, -9.27, 32.92], [-1.32, -4.08, 32.44], [-4.38, -9.44, 31.8], [-7.22, -7.16, 32.16], [-7.46, -11.41, 31.48], [-4.04, -4.48, 32.19], [-1.31, -2.32, 31.86], [-4.61, -7.6, 30.76], [-5.94, -2.08, 30.76], [-2.96, -2.2, 30.89], [-4.55, -11.26, 31.69]], "relaxed_positions_A": [[-4.62, -3.7, 7.33], [-4.62, -5.5, 7.05], [-3.08, -1.03, 6.69], [-6.15, -6.32, 8.01], [-4.61, -1.35, 7.75], [-4.62, -7.24, 9.07], [-3.08, -1.47, 9.13], [-6.15, -3.28, 9.39], [-4.61, -8.99, 9.58], [-6.15, -5.13, 9.62], [-4.61, -10.77, 9.73], [-4.61, -5.97, 10.65], [-6.15, -0.16, 10.63], [-3.07, -6.82, 11.68], [-4.61, -1.07, 11.68], [-4.61, -2.87, 11.96], [-6.15, -8.64, 11.92], [-4.61, -4.67, 12.24], [-6.14, -10.43, 12.24], [-6.14, -5.54, 13.28], [-4.61, -11.3, 13.28], [-4.61, -6.41, 14.31], [-3.07, -0.65, 14.31], [-6.14, -2.46, 14.59], [-4.61, -8.22, 14.59], [-6.14, -4.26, 14.87], [-4.61, -10.02, 14.87], [-4.61, -5.13, 15.9], [-6.14, -10.89, 15.9], [-3.07, -6.0, 16.94], [-4.61, -0.24, 16.94], [-4.61, -2.05, 17.22], [-6.14, -7.81, 17.22], [-4.61, -3.85, 17.5], [-6.14, -9.61, 17.5], [-6.14, -4.72, 18.53], [-4.61, -10.48, 18.53], [-4.61, -5.59, 19.57], [-3.07, -11.35, 19.57], [-6.14, -1.64, 19.85], [-4.61, -7.4, 19.85], [-6.14, -3.44, 20.13], [-4.61, -9.2, 20.13], [-4.61, -4.31, 21.16], [-6.14, -10.07, 21.16], [-3.07, -5.18, 22.19], [-4.61, -10.94, 22.19], [-4.61, -1.23, 22.48], [-6.14, -6.99, 22.48], [-4.61, -3.04, 22.76], [-6.14, -8.8, 22.76], [-6.14, -3.9, 23.79], [-4.61, -9.66, 23.79], [-4.61, -4.77, 24.82], [-3.07, -10.55, 24.8], [-6.14, -0.82, 25.09], [-4.61, -6.58, 25.14], [-6.15, -2.62, 25.38], [-4.61, -8.39, 25.4], [-4.6, -3.47, 26.41], [-6.15, -9.3, 26.42], [-3.08, -4.38, 27.37], [-4.61, -10.15, 27.47], [-4.61, -0.48, 27.59], [-6.03, -6.22, 27.53], [-4.58, -2.24, 28.07], [-6.12, -8.01, 27.94], [-6.11, -3.25, 29.05], [-4.62, -8.84, 29.11], [-4.59, -4.33, 29.71], [-3.01, -9.56, 30.1], [-4.61, -6.15, 29.73], [-1.54, -3.7, 7.33], [-1.55, -5.5, 7.05], [-6.15, -1.03, 6.69], [-3.08, -6.32, 8.01], [-1.54, -1.35, 7.75], [-7.69, -7.24, 9.07], [-6.15, -1.47, 9.13], [-3.08, -3.28, 9.39], [-7.69, -8.99, 9.58], [-3.08, -5.13, 9.62], [-7.68, -10.77, 9.73], [-7.68, -5.97, 10.65], [-3.08, -0.16, 10.63], [-6.15, -6.82, 11.68], [-1.54, -1.07, 11.68], [-1.54, -2.87, 11.96], [-3.07, -8.64, 11.92], [-1.54, -4.67, 12.24], [-3.07, -10.43, 12.24], [-3.07, -5.54, 13.28], [-7.68, -11.3, 13.28], [-7.68, -6.41, 14.31], [-6.14, -0.65, 14.31], [-3.07, -2.46, 14.59], [-7.68, -8.22, 14.59], [-3.07, -4.26, 14.87], [-7.68, -10.02, 14.87], [-1.54, -5.13, 15.9], [-3.07, -10.89, 15.9], [-6.14, -6.0, 16.94], [-1.54, -0.24, 16.94], [-1.54, -2.05, 17.22], [-3.07, -7.81, 17.22], [-1.54, -3.85, 17.5], [-3.07, -9.61, 17.5], [-3.07, -4.72, 18.53], [-7.68, -10.48, 18.53], [-1.54, -5.59, 19.57], [-6.14, -11.35, 19.57], [-3.07, -1.64, 19.85], [-7.68, -7.4, 19.85], [-3.07, -3.44, 20.13], [-7.68, -9.2, 20.13], [-1.54, -4.31, 21.16], [-3.07, -10.07, 21.16], [-6.14, -5.18, 22.19], [-7.68, -10.94, 22.19], [-1.54, -1.23, 22.48], [-3.07, -6.99, 22.48], [-1.54, -3.04, 22.76], [-3.07, -8.8, 22.76], [-3.07, -3.9, 23.79], [-7.68, -9.66, 23.79], [-1.54, -4.77, 24.82], [-6.14, -10.55, 24.8], [-3.07, -0.82, 25.09], [-7.68, -6.59, 25.12], [-3.06, -2.61, 25.38], [-7.68, -8.4, 25.39], [-1.53, -3.48, 26.41], [-3.07, -9.3, 26.42], [-6.12, -4.38, 27.36], [-7.69, -10.21, 27.35], [-1.52, -0.45, 27.72], [-3.2, -6.22, 27.53], [-1.51, -2.24, 28.08], [-3.1, -8.02, 27.95], [-3.03, -3.25, 29.06], [-7.68, -8.6, 29.16], [-1.51, -4.35, 29.72], [-6.21, -9.54, 30.11], [-7.7, -6.15, 29.36], [-8.0, -10.47, 49.31], [-2.7, -6.93, 49.01], [-5.66, -7.21, 48.86], [-4.68, -1.93, 48.62], [-7.26, -6.7, 48.1], [-4.24, -4.86, 48.27], [-3.99, -9.17, 48.25], [-1.14, -2.24, 47.92], [-4.37, -0.15, 48.09], [-7.09, -4.84, 47.85], [-5.63, -11.43, 47.55], [-8.64, -11.24, 46.72], [-7.49, -7.49, 46.44], [-4.37, -5.93, 46.06], [-6.01, -2.72, 45.76], [-2.93, -3.08, 46.14], [-4.32, -8.99, 45.52], [-4.31, -2.6, 44.99], [-1.29, -0.29, 44.84], [-7.37, -4.99, 44.88], [-7.42, -9.54, 44.89], [-4.3, -7.27, 44.79], [-4.01, -0.86, 44.39], [-2.78, -6.99, 43.74], [-5.81, -6.99, 43.75], [-4.3, -3.69, 43.52], [-1.22, -2.05, 42.98], [-5.81, -10.26, 42.75], [-2.78, -10.28, 42.76], [-7.36, -4.95, 42.13], [-4.29, -9.94, 41.73], [-7.36, -7.68, 41.63], [-4.29, -0.81, 41.63], [-4.29, -5.45, 41.64], [-1.22, -3.19, 41.54], [-4.28, -8.19, 41.14], [-5.85, -2.86, 40.51], [-2.74, -2.86, 40.52], [-4.3, -11.08, 40.29], [-7.36, -9.44, 39.75], [-2.74, -6.13, 39.52], [-5.85, -6.16, 39.53], [-4.29, -0.82, 38.9], [-7.36, -5.82, 38.5], [-4.29, -3.55, 38.4], [-4.29, -8.2, 38.4], [-1.22, -1.32, 38.4], [-7.36, -10.58, 38.31], [-1.21, -4.06, 37.91], [-5.85, -10.25, 37.28], [-8.88, -10.25, 37.28], [-7.37, -6.95, 37.06], [-4.29, -5.31, 36.52], [-5.81, -2.0, 36.29], [-2.78, -2.03, 36.3], [-4.25, -8.21, 35.69], [-4.29, -1.64, 35.29], [-4.37, -10.96, 35.04], [-1.09, -3.95, 35.1], [-7.45, -8.79, 35.27], [-4.23, -6.46, 35.09], [-7.33, -11.43, 34.58], [-2.68, -6.17, 34.09], [-5.64, -6.04, 33.96], [-4.43, -2.83, 33.92], [-1.24, -1.6, 33.59], [-5.76, -9.15, 33.05], [-2.88, -9.28, 32.93], [-1.34, -4.02, 32.4], [-4.37, -9.46, 31.82], [-7.21, -7.13, 32.19], [-7.45, -11.44, 31.64], [-4.03, -4.45, 32.2], [-1.32, -2.24, 31.87], [-4.61, -7.63, 30.8], [-5.94, -2.09, 30.76], [-2.96, -2.18, 30.87], [-4.54, -11.29, 31.66]], "largest_force_eV_per_A": 0.083}, "notes_on_the_results": {"warnings": ["Alone, the slab of CuRhO₂ has states deep in its gap, as a face that isn't fully reconstructed does. Its bare levels, the dipole and the work may therefore be far from a real surface's, and so may the line-up where the crystals hardly bond.", "The joined cell has next to no gap in r²SCAN, so the offsets depend on how the states there are filled.", "The joined cell has rearranged, moving an atom of O in Ba₃Nb₂O₈ by 1.5 Å, and another search could end elsewhere."]}, "run_times": ["structure search with the learned potential PET-MAD and D3 (222 atoms): 679 s on 16 vCPUs (AMD EPYC).", "r²SCAN+rVV10 potentials and edges of a bulk crystal in our DFT code, 2 runs (4 to 13 atoms): 6 to 7 s each on 16 vCPUs (AMD EPYC).", "HSE06 band edges of a bulk crystal in our DFT code, 2 runs (4 to 13 atoms): 7 to 11 s each on 16 vCPUs (AMD EPYC).", "r²SCAN+rVV10 relaxation of a slab in our DFT code, 3 runs (78 to 222 atoms): 136 to 4,003 s each on 16 vCPUs (Intel Xeon).", "r²SCAN+rVV10 single point of a slab in our DFT code, 3 runs (78 to 222 atoms): 110 to 1,096 s each on 16 vCPUs (Intel Xeon)."]}